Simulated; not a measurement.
{"formula": "RhSi3P3", "space_group": "P2_1", "property": "electric field gradients and quadrupole couplings", "method": {"name": "r²SCAN", "program": "dft", "known_error": "In our tests on 74 crystals, 83 quadrupole couplings of various elements lay typically 10% from the measured ones, and within 25% four times in five, though small ones can be far off."}, "notes": ["The gradients are for atoms at rest. Vzz is the tensor's principal value of largest size. A site's number counts its element's sites in the structure's order.", "The remaining notes are on the crystal's structure and ground state.", "The gap in r²SCAN is typically 20 to 30% too narrow, by our tests."], "caution": "Some of these results are doubtful; see the notes after them.", "values": {"sites": {"Rh1": {"Vzz_1e21_V_per_m2": -4.24, "asymmetry": 0.79}, "Rh2": {"Vzz_1e21_V_per_m2": 4.43, "asymmetry": 0.55}, "Si1": {"Vzz_1e21_V_per_m2": -1.31, "asymmetry": 0.64}, "Si2": {"Vzz_1e21_V_per_m2": 5.58, "asymmetry": 0.8}, "Si3": {"Vzz_1e21_V_per_m2": -4.96, "asymmetry": 0.23}, "Si4": {"Vzz_1e21_V_per_m2": -4.23, "asymmetry": 0.3}, "Si5": {"Vzz_1e21_V_per_m2": -5.03, "asymmetry": 0.26}, "Si6": {"Vzz_1e21_V_per_m2": -3.9, "asymmetry": 0.64}, "P1": {"Vzz_1e21_V_per_m2": 2.77, "asymmetry": 0.92, "Vzz_axis": "at 90° to its shortest bond (to Si)"}, "P2": {"Vzz_1e21_V_per_m2": -3.42, "asymmetry": 0.56, "Vzz_axis": "towards a neighbouring Rh"}, "P3": {"Vzz_1e21_V_per_m2": -2.79, "asymmetry": 0.55, "Vzz_axis": "at 72° to its shortest bond (to Si)"}, "P4": {"Vzz_1e21_V_per_m2": -3.11, "asymmetry": 0.51, "Vzz_axis": "at 61° to its shortest bond (to Si)"}, "P5": {"Vzz_1e21_V_per_m2": 3.44, "asymmetry": 0.73, "Vzz_axis": "towards a neighbouring Si"}, "P6": {"Vzz_1e21_V_per_m2": 0.95, "asymmetry": 0.06, "Vzz_axis": "at 47° to its shortest bond (to Si)"}}}, "structure": {"cell": {"a": 6.065, "b": 5.865, "c": 13.061, "beta": 90.02}, "sites": [["Rh", "2a", 0.012, 0, 0.3795], ["Rh", "2a", 0.4849, 0.0705, 0.8796], ["Si", "2a", 0.0626, 0.531, 0.9299], ["Si", "2a", 0.0849, 0.3751, 0.4515], ["Si", "2a", 0.1604, 0.5019, 0.1821], ["Si", "2a", 0.3739, 0.9655, 0.715], ["Si", "2a", 0.3719, 0.9456, 0.4279], ["Si", "2a", 0.4683, 0.9487, 0.1727], ["P", "2a", 0.0305, 0.1123, 0.6747], ["P", "2a", 0.1133, 0.1436, 0.9267], ["P", "2a", 0.1304, 0.1136, 0.2111], ["P", "2a", 0.3589, 0.5785, 0.6814], ["P", "2a", 0.4034, 0.6869, 0.9476], ["P", "2a", 0.4386, 0.5535, 0.4301]], "relaxed_in": "r²SCAN", "starting_structure": "a guess, made by putting other elements into another crystal's structure, and relaxing or resizing it with learned potentials"}, "ground_state": {"method": "r²SCAN", "program": "dft", "energy_above_hull_meV_per_atom": 26, "magnetic_order": "none"}, "notes_on_the_results": {"notes": ["By Löwdin's projections, P2's p orbital along the axis of Vzz holds 1.31 electrons, and the two across it 1.15 each on average; P4's p orbital along the axis of Vzz holds 1.34 electrons, and the two across it 1.16 each on average; P5's p orbital along the axis of Vzz holds 1.12 electrons, and the two across it 1.26 each on average. These counts move charge from anions to cations, so they compare only between sites with like neighbours, and to about 0.03 electron. In our tests an imbalance of under 0.2 electron followed the gradient poorly.", "Where the asymmetry is near 1, Vzz's sign and axis say little.", "The remaining notes are on the crystal's structure and ground state.", "The crystal lies 26 meV per atom above another structure of this formula, one from our own calculations in space group Cm."]}, "run_times": {"this_property": ["r²SCAN single point with electric field gradients (28 atoms, 100 k-points): 25 s on 16 vCPUs (AMD EPYC).", "r²SCAN single point (28 atoms, 100 k-points): 26 s on 16 vCPUs (AMD EPYC).", "Together these used 14 vCPU-minutes."]}}